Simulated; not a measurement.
{"formula": "K2RaIrO4", "space_group": "I-4m2", "property": "effective masses", "method": {"name": "r²SCAN without spin–orbit coupling or phonons, as the bare bands' conductivity masses, averaged over each edge's carriers at 300 K", "program": "The DFT code and BoltzTraP2 26.3.1"}, "notes": ["A carrier's mass is the harmonic mean over directions.", "The distance to the next band is the least at one k-point, among the states within 0.1 eV of the edge.", "Spin–orbit coupling on its heavy atoms can change the masses markedly.", "The moments are held in their order, which a real crystal may have lost at 300 K. Another order, even of nearly the same energy, can halve or double a heavy mass.", "The remaining notes are on the crystal's structure and ground state.", "Nearly all the compounds of Ra from which the hull is built are copies of like elements' compounds, so a missing competing phase is likelier than usual.", "With spin–orbit coupling a gap in r²SCAN is usually too narrow, so it needn't be nearer the real one than the gap without.", "The magnetic orders were compared without spin–orbit coupling, which is strong on Ir, and can change which is lowest.", "r²SCAN can choose the wrong magnetic order, or give one to a crystal that really has none."], "caution": "Some of these results are doubtful; see the notes after them.", "values": {"electron_mass_mₑ": 5.2, "electron_masses_by_direction_mₑ": {"in the ab plane": 4.0, "along c": 13}, "electron_density_of_states_mass_mₑ": 6.4, "effective_density_of_conduction_states_at_300_K_per_cm3": 4.1e+20, "distance_to_the_next_conduction_band_of_its_spin_eV": 0.0, "hole_mass_mₑ": 7.5, "hole_masses_by_direction_mₑ": {"in the ab plane": 5.5, "along c": 30}, "hole_density_of_states_mass_mₑ": 5.9, "effective_density_of_valence_states_at_300_K_per_cm3": 3.6e+20, "distance_to_the_next_valence_band_of_its_spin_eV": 0.51}, "structure": {"cell": {"a": 6.361, "c": 7.219}, "sites": [["K", "2a", 0, 0, 0], ["K", "2c", 0, 0.5, 0.25], ["Ra", "2b", 0, 0, 0.5], ["Ir", "2d", 0, 0.5, 0.75], ["O", "8h", 0.288, 0.788, 0.25]], "relaxed_in": "r²SCAN", "starting_structure": "a guess, made by putting other elements into another crystal's structure, with its cell estimated from like compounds, by learned potentials and a fit to DFT's volumes"}, "ground_state": {"method": "r²SCAN", "program": "dft", "energy_above_hull_meV_per_atom": 0, "magnetic_order": "antiferromagnetic"}, "notes_on_the_results": {"notes": ["Two bands of one spin meet at the conduction bottom, to within 5 meV.", "The gap of these bands, 0.98 eV, is well under HSE06's, 2.28, so their edges may be other states than the real ones, or have other shapes.", "The magnetic cell is twice as large as the crystal's primitive cell. That folds the bands, so the next band can be the same one, brought from another wavevector.", "The remaining notes are on the crystal's structure and ground state.", "Without a U, the gap in r²SCAN of a compound with moments on an open d shell can be several times too narrow."], "on_the_method": {"known_error": "We have no test on magnets or on bands as narrow as its electrons' and holes', whose masses depend strongly on the functional, and whose real carriers often hop as small polarons."}}, "run_times": {"this_property": ["r²SCAN single point with band energies, 4 runs (16 atoms, 144 k-points, spin-polarised): from 29 s (bands at 30 k-points) to 3.2 min (bands at 320 k-points) on 16 vCPUs, summing to 7.1 min.", "BoltzTraP2, band interpolation and Boltzmann transport (16 atoms, 8 bands, 119 irreducible k-points): 4 s on 4 vCPUs (AMD EPYC).", "Together these used 1.9 vCPU-hours."]}}